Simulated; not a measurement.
{"property": "local vibrational modes of a defect", "host": "zinc-blende GaAs", "formula": "GaAs", "defect": "B on a site of Ga paired with a vacancy of As", "symbol": "B_Ga–v_As", "charge": "+3", "space_group_of_the_host": "F-43m", "series": ["Local modes of B on a site of Ga paired with another defect, in zinc-blende GaAs", "Local modes of B_Ga–v_As in zinc-blende GaAs, by charge", "Local modes of B_Ga–v_As(+3) across hosts"], "method": "Every value is calculated by DFT, and not measured, in the plane-wave PAW program VASP 6.6.1, and is in the meta-GGA r²SCAN unless it's under another method's name. The cell has 64 sites, on the lattice of r²SCAN in our DFT code, with a shifted 2×2×2 k-mesh, a cutoff of 500 eV and the PAW files As_GW, B_GW and Ga_d_GW. Its charge has a uniform background, and its forces no correction for that. Each run began with a rough one in PBEsol, from neutral atoms, whose mismatch in charge can set off a BRMIX warning there. The form and spin that it starts from were the lowest at this charge in HSE06, in a search of many sites, shapes and spins in our DFT code, on an earlier build, in which this charge is stable for some Fermi levels. That leaves out states whose carrier spreads into the host's bands. Such a search misses a lower form in about 4% of cases. r²SCAN relaxed that start, and moved the light atom (B#1) by ±0.02 Å along three axes. The other force constants began as the perfect supercell's in r²SCAN, with guessed springs for new bonds. Those that a local mode needs were then calculated, by further moves along it, until at least 95% of it lay along calculated moves. That analysis is by our own code. To compare methods, r²SCAN, the screened hybrid HSE06 and the GGAs PBEsol and RPBE were each set to relax the defect in a cell of 64 sites with one k-point, and to move it there along the highest of those modes, up to three (only the highest of a degenerate set), allowing for a small change in their shape. All keep that one lattice. Each method's own would change its values. There is no dispersion term, spin–orbit coupling, temperature or zero-point expansion of the lattice.", "lab_check": "For modes of heavier atoms, r²SCAN passed a check against 45 measured lines in semiconductors, with none in an oxide. It found no mode for one. Its harmonic values of the rest were 2.0% off on average and 9% at worst, and its changes between defects in one host were 8% off, with the right sign in 269 of the 270 that were over 3%. HSE06 was about 2% off, and PBEsol and RPBE 3 to 4% too low. Over both H and heavier atoms, 45 isotope shifts were 4.6% off. Most of the measured lines were read in abstracts, reviews and tables, and no mode in a gap of the host's bands was among them.", "known_error": "No larger cell was tried in this host. In silicon, a cell of this size with this k-mesh mostly gave wavenumbers up to 3% lower than one of 216 sites, and another structure for H beside Pt or Ag. Harder PAW files at 950 eV changed 115 defects' modes by 0.5% on average and 7% at most. Moving every atom changed three defects' by at most 0.2%. A mode near a band's edge can count as local in one cell and not in another, and one can be missed if it's weakly localised, above all in a gap, or if it lies mostly on a displaced neighbour. Under 1,000 cm⁻¹ HSE06's values, which come from its forces, are now and then rough. ", "definitions": "A local mode here lies outside the perfect crystal's phonon bands (over 1% above their top, or in a gap and 2.5% clear of them), and has at least 30% of its kinetic energy on the light atoms and their neighbours. The defect's other atoms may have modes of their own, which are given apart, and only where they were calculated and lie over 2% above the bands. The point group is that of the atoms within about 3 Å of the defect, to 0.05 Å. Modes that it makes degenerate are given as one, at their mean, since the cell's shape and its k-points can split them, and can lower the point group too. Wavenumbers are harmonic unless they're called anharmonic, and are for each element's commonest isotope. Whether a mode shows in infrared absorption or Raman scattering isn't calculated. A light atom's force constants and own wavenumbers are with every other atom held, along its three principal axes, and aren't lines of a spectrum. Its quartiles are those of the wavenumbers among which its kinetic energy along that axis is shared once all atoms move. Inside the host's bands these are rough, since they rest mostly on the perfect crystal's force constants, and are no sharp lines. A small v is a vacancy.", "notes": ["In the search this charge was stable over less than 0.15 eV of Fermi levels in HSE06 and not stable in r²SCAN, so it may not occur in equilibrium."], "structure_in_r²SCAN": {"shape": "One B lies 0.63 Å from a 4-fold site of Ga, with 3 As at 2.06 Å. A 4-fold site of As is empty, 3.09 Å from the B.", "point_group": "C3v", "atoms_Å": {"B#1": "0.000 0.000 0.000", "As#2": "-0.936 1.575 -0.937", "As#3": "1.575 -0.937 -0.936", "As#4": "-0.936 -0.937 1.575"}, "largest_force_left_eV/Å": 0.004}, "electrons_in_r²SCAN": {"net_spin_μB": 0, "least_gap_within_one_spin_at_the_k_point_eV": 1.11, "energies_of_other_net_spins_above_it_unrelaxed_with_64_sites_and_one_k_point_eV": {"2 μB": 1.03}}, "top_of_the_host's_phonon_bands_in_r²SCAN": "285 cm⁻¹, from the force constants of a perfect cell of 216 sites. Those lack the long-range field of the longest longitudinal optical waves, which may lie higher, or in a gap. Without that field a gap among the optical bands can also close, and a mode in it then isn't listed.", "local_modes": [{"r²SCAN_wavenumber_cm⁻¹": 614, "degeneracy": 2, "split_in_this_cell_into_cm⁻¹": [615, 614], "lies": "115% above the host's phonon bands", "shares_of_its_kinetic_energy": {"B#1": 0.93, "As#2": 0.02, "As#3": 0.02, "As#4": 0.02}, "isotopes_in_r²SCAN": [{"change": "¹⁰B in place of ¹¹B at B#1", "wavenumber_cm⁻¹": 642, "shift_cm⁻¹": 27.7}], "by_method_with_64_sites_and_one_k_point_cm⁻¹": {"r²SCAN": 611, "HSE06": 631, "PBEsol": 612, "RPBE": 631}, "methods'_range_as_%_of_their_mean": 3.3}, {"r²SCAN_wavenumber_cm⁻¹": 378, "degeneracy": 1, "lies": "33% above the host's phonon bands", "shares_of_its_kinetic_energy": {"B#1": 0.92}, "moves_for_a_longest_of_1": {"B#1": "0.58 0.58 0.58", "As#2": "-0.04 -0.02 -0.04", "As#3": "-0.02 -0.04 -0.04", "As#4": "-0.04 -0.04 -0.02"}, "direction_of_B#1's_move": "0° from a ⟨111⟩ direction", "isotopes_in_r²SCAN": [{"change": "¹⁰B in place of ¹¹B at B#1", "wavenumber_cm⁻¹": 395, "shift_cm⁻¹": 17.0}], "by_method_with_64_sites_and_one_k_point_cm⁻¹": {"r²SCAN": 379, "HSE06": 386, "PBEsol": 354, "RPBE": 354}, "methods'_range_as_%_of_their_mean": 8.8}], "light_atoms_in_r²SCAN": [{"atom": "B#1", "neighbours_Å": {"As#2": 2.058, "As#3": 2.058, "As#4": 2.058}, "principal_axes": [{"axis": "0.44 -0.82 0.38", "force_constant_eV/Å²": 14.2, "own_wavenumber_cm⁻¹": 593, "quartiles_cm⁻¹": [610, 610, 610]}, {"axis": "0.69 0.03 -0.72", "force_constant_eV/Å²": 14.2, "own_wavenumber_cm⁻¹": 593, "quartiles_cm⁻¹": [610, 610, 610]}, {"axis": "0.58 0.58 0.58", "force_constant_eV/Å²": 5.47, "own_wavenumber_cm⁻¹": 367, "quartiles_cm⁻¹": [380, 380, 380]}]}], "bonds_by_method_with_64_sites_and_one_k_point_Å": {"mean from B#1 to As#2, As#3 and As#4": {"r²SCAN": 2.055, "HSE06": 2.053, "PBEsol": 2.051, "RPBE": 2.045}}, "host_crystal": {"primitive_cell_Å": ["2.8340 -2.8341 0.0000", "-2.8340 0.0000 -2.8340", "2.8340 2.8341 0.0000"], "supercell_matrices": {"64 sites": [[2, 4, 2], [2, 0, 2], [2, 0, -2]]}}, "run_times": ["r²SCAN relaxation, force constants and local modes, in VASP, in the small cell, on a 2×2×2 k-mesh (63 atoms): 2,462 s on 32 vCPUs (AMD EPYC).", "r²SCAN relaxation and displacements, in VASP, in the small cell (63 atoms): 1,460 s on 16 vCPUs (Intel Xeon).", "HSE06 relaxation and displacements, in VASP, in the small cell (63 atoms): 3,176 s on 32 vCPUs (AMD EPYC).", "PBEsol relaxation and displacements, in VASP, in the small cell (63 atoms): 391 s on 16 vCPUs (Intel Xeon).", "RPBE relaxation and displacements, in VASP, in the small cell (63 atoms): 577 s on 16 vCPUs (AMD EPYC).", "r²SCAN single point at another spin, in VASP, in the small cell (63 atoms): 92 s on 32 vCPUs (Intel Xeon)."]}